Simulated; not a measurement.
{"material": "amorphous Si₅₁Mg₂₈Y₂₁ oxynitride with 28% N", "family": "silicate, aluminate and oxynitride glasses", "design": {"Al": 0, "Mg": 28, "Sr": 0, "La": 0, "Y": 21, "Sc": 0, "Ta": 0, "Ti": 0, "nitrogen": 28}, "nominal_atomic_percent": {"Si": 21.1, "Mg": 11.59, "Y": 8.69, "O": 42.21, "N": 16.41}, "method": "One small cell of this glass, which a learned potential quenched from the melt. r²SCAN in the DFT code relaxed the atoms without spin, in a cell whose volume the potential had set, and HSE06 was run on the result. A gap lies between a cell's highest filled and lowest empty levels at Γ, so tail and defect states count. The formation energy is from the elements' crystals and O₂ and N₂ molecules, with no correction. The quench is many orders of magnitude faster than any real melt's, and the glass has no hydrogen or pores, so a deposited film may be denser or lighter. This composition may crystallise, unmix or lose nitrogen when it is really melted.", "check_against_measurements": "None of these values has been checked against measurements.", "atoms_in_the_cell": {"Mg": 9, "N": 13, "O": 34, "Si": 17, "Y": 7}, "shows_crystalline_order": false, "formation_energy_ev_per_atom": -2.571, "r2scan_gap_ev": 3.531, "hse06_gap_ev": 4.41, "relaxation": {"converged": true, "steps": 11, "energy_change_ev": -0.174, "largest_force_left_ev_per_angstrom": 0.058}, "structure_from_the_learned_potential": {"cubic_cell_side_angstrom": 10.002, "positions_angstrom": {"Mg": [[4.82, 5.397, 8.236], [5.747, 2.273, 6.273], [8.948, 0.695, 0.333], [1.307, 1.806, 7.622], [0.44, 3.485, 3.146], [6.687, 3.509, 3.719], [7.427, 4.414, 7.069], [8.712, 9.795, 6.686], [4.553, 9.233, 6.103]], "N": [[7.291, 9.837, 1.179], [0.139, 3.988, 5.266], [4.824, 3.101, 4.736], [9.42, 1.823, 3.854], [3.528, 7.526, 3.023], [8.603, 9.055, 3.699], [5.795, 1.436, 9.629], [5.717, 1.979, 2.487], [2.634, 2.074, 3.23], [9.873, 7.57, 9.069], [4.037, 0.186, 4.259], [8.493, 7.654, 6.382], [1.047, 6.3, 6.778]], "O": [[6.612, 6.15, 7.748], [7.076, 5.653, 5.23], [8.455, 4.304, 2.849], [2.246, 9.03, 9.581], [4.872, 3.934, 0.264], [2.844, 5.098, 3.641], [1.571, 3.826, 7.605], [0.102, 3.938, 0.92], [5.745, 7.754, 5.735], [0.579, 9.009, 7.213], [1.193, 9.784, 4.176], [2.313, 6.139, 1.133], [3.071, 8.159, 6.551], [5.467, 8.705, 9.039], [7.555, 2.953, 5.674], [5.887, 8.556, 3.112], [3.168, 2.165, 9.24], [3.926, 9.692, 1.579], [5.283, 3.45, 7.826], [0.761, 6.578, 3.193], [5.5, 6.357, 0.2], [3.754, 5.561, 6.286], [9.166, 4.781, 7.838], [9.525, 1.579, 6.639], [2.37, 1.51, 5.949], [7.829, 7.325, 1.875], [7.449, 4.799, 0.436], [5.631, 0.533, 7.075], [0.283, 0.372, 1.785], [7.76, 9.793, 8.483], [3.075, 6.338, 8.584], [7.955, 2.341, 0.963], [0.499, 0.669, 9.161], [5.801, 5.04, 2.582]], "Si": [[6.975, 6.926, 6.33], [4.417, 1.951, 3.545], [4.308, 9.012, 3.018], [6.137, 0.116, 8.576], [8.515, 3.864, 1.276], [9.155, 2.515, 5.355], [9.785, 0.244, 3.371], [6.532, 1.355, 1.196], [5.881, 5.001, 0.989], [2.289, 6.379, 2.767], [2.747, 6.694, 6.978], [7.416, 8.824, 2.511], [0.812, 9.056, 8.878], [4.709, 2.676, 9.205], [2.397, 0.824, 4.458], [0.4, 4.667, 6.788], [9.884, 7.462, 7.294]], "Y": [[2.785, 3.703, 5.358], [7.417, 7.612, 9.682], [3.789, 7.747, 0.354], [8.811, 6.641, 3.821], [2.268, 0.971, 0.912], [4.858, 6.107, 4.291], [1.067, 5.41, 9.5]]}}, "structure_relaxed_by_dft": {"cubic_cell_side_angstrom": 10.002, "positions_angstrom": {"Mg": [[4.858, 5.382, 8.299], [5.727, 2.226, 6.18], [9.002, 0.738, 0.386], [1.132, 1.727, 7.489], [0.598, 3.481, 3.16], [6.712, 3.526, 3.724], [7.37, 4.35, 7.039], [8.674, 9.667, 6.379], [4.525, 9.195, 6.082]], "N": [[7.346, 9.834, 1.185], [0.16, 3.948, 5.29], [4.795, 3.154, 4.691], [9.446, 1.872, 3.758], [3.569, 7.523, 3.056], [8.567, 9.166, 3.814], [5.917, 1.456, 9.576], [5.71, 1.989, 2.45], [2.605, 2.093, 3.196], [9.828, 7.568, 9.076], [4.025, 0.241, 4.273], [8.516, 7.519, 6.31], [1.056, 6.222, 6.908]], "O": [[6.614, 6.135, 7.758], [7.007, 5.589, 5.241], [8.468, 4.355, 2.89], [2.201, 9.006, 9.57], [4.986, 4.032, 0.149], [2.737, 5.118, 3.67], [1.516, 3.738, 7.634], [0.132, 3.964, 0.967], [5.747, 7.727, 5.736], [0.539, 8.966, 7.19], [1.194, 9.797, 4.173], [2.274, 6.184, 1.177], [3.063, 8.131, 6.618], [5.454, 8.747, 9.065], [7.535, 2.921, 5.59], [5.891, 8.687, 3.152], [3.289, 2.195, 9.314], [3.901, 9.691, 1.592], [5.334, 3.424, 7.757], [0.755, 6.729, 3.246], [5.557, 6.445, 0.28], [3.747, 5.54, 6.337], [9.104, 4.702, 7.832], [9.438, 1.481, 6.512], [2.321, 1.538, 5.918], [7.813, 7.379, 1.986], [7.519, 4.845, 0.491], [5.582, 0.523, 7.046], [0.314, 0.318, 1.778], [7.741, 9.677, 8.344], [3.103, 6.312, 8.639], [7.999, 2.363, 1.017], [0.476, 0.672, 9.119], [5.798, 5.016, 2.58]], "Si": [[6.957, 6.862, 6.324], [4.394, 2.005, 3.496], [4.303, 9.046, 3.049], [6.162, 0.105, 8.516], [8.552, 3.885, 1.342], [9.143, 2.503, 5.274], [9.804, 0.27, 3.364], [6.564, 1.356, 1.181], [5.951, 5.06, 1.0], [2.265, 6.44, 2.813], [2.752, 6.661, 7.039], [7.425, 8.885, 2.588], [0.771, 9.054, 8.848], [4.817, 2.69, 9.179], [2.382, 0.848, 4.435], [0.361, 4.601, 6.828], [9.864, 7.414, 7.3]], "Y": [[2.764, 3.701, 5.42], [7.42, 7.718, 9.751], [3.786, 7.774, 0.369], [8.812, 6.609, 3.862], [2.287, 0.97, 0.9], [4.828, 6.027, 4.305], [1.067, 5.459, 9.525]]}}, "run_times": ["a learned potential's quench at 7 K/ps in LAMMPS, 4 melts to a run, 4 runs (399 to 403 atoms): 4,473 to 4,712 s each on 4 vCPUs (AMD EPYC).", "a learned potential's quench of 6 small cells in LAMMPS (80 atoms): 290 s on 4 vCPUs (AMD EPYC).", "r²SCAN relaxation, 6 runs (79 to 80 atoms): 28 to 66 s each on 16 vCPUs (Intel Xeon).", "r²SCAN single point, 6 runs (79 to 80 atoms): 10 to 11 s each on 16 vCPUs (Intel Xeon).", "HSE06 single point, 6 runs (79 to 80 atoms): 19 to 40 s each on 16 vCPUs (Intel Xeon)."]}